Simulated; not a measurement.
{"material": "amorphous Ge₂₁S₅₆.₉Se₂₂.₁", "family": "chalcogenide glasses", "design": {"Ge": 21, "As": 0, "Sb": 0, "Si": 0, "Ga": 0, "chalcogens": {"S": 72, "Se": 28}}, "nominal_atomic_percent": {"Ge": 21, "S": 56.88, "Se": 22.12}, "method": "One small cell of this glass, which a learned potential quenched from the melt. r²SCAN-D3 in the DFT code relaxed the atoms without spin, in a cell whose volume the potential had set, and HSE06 was run on the result. A gap lies between a cell's highest filled and lowest empty levels at Γ. The gap without tail states leaves about four orbitals per hundred atoms out of each band. The formation energy is from the elements' crystals, with no correction. The quench is many orders of magnitude faster than any real melt's, and the glass has no hydrogen or pores, so a deposited film may be denser or lighter. This composition may crystallise or unmix when it is really melted. In tests r²SCAN-D3 lowered the potential's resting cells by 20 to 75 meV/atom, so the potential's structures are approximate.", "check_against_measurements": "None of these values has been checked against measurements.", "atoms_in_the_cell": {"Ge": 17, "S": 46, "Se": 18}, "shows_crystalline_order": false, "formation_energy_ev_per_atom": -0.125, "r2scan_gap_ev": 1.206, "r2scan_gap_without_tail_states_ev": 1.947, "hse06_gap_ev": 1.732, "hse06_gap_without_tail_states_ev": 2.614, "relaxation": {"converged": true, "steps": 20, "energy_change_ev": -2.117, "largest_force_left_ev_per_angstrom": 0.055}, "structure_from_the_learned_potential": {"cubic_cell_side_angstrom": 13.597, "positions_angstrom": {"Ge": [[6.528, 4.733, 8.808], [4.331, 11.563, 8.88], [13.071, 3.999, 7.594], [11.817, 1.173, 3.519], [8.055, 12.675, 12.86], [10.246, 0.584, 0.427], [4.825, 0.2, 11.123], [4.84, 2.196, 4.195], [5.619, 2.023, 0.705], [10.289, 13.077, 5.968], [4.301, 13.131, 6.103], [0.139, 4.267, 4.364], [13.372, 3.635, 10.889], [2.899, 2.792, 12.3], [11.481, 9.826, 6.648], [11.246, 6.225, 5.651], [1.368, 7.573, 2.048]], "S": [[1.004, 3.257, 6.14], [1.724, 4.29, 2.756], [2.644, 7.563, 3.902], [3.137, 12.963, 4.177], [3.459, 1.644, 0.525], [13.572, 9.877, 5.852], [11.907, 3.412, 3.416], [2.881, 12.877, 7.809], [4.039, 6.493, 7.453], [9.983, 13.32, 11.951], [13.301, 0.097, 4.812], [5.844, 11.466, 6.033], [3.308, 5.013, 12.416], [9.736, 0.783, 4.242], [3.838, 9.197, 3.545], [10.144, 10.951, 5.252], [0.713, 2.34, 12.425], [12.349, 0.082, 6.648], [6.503, 5.85, 10.755], [2.785, 1.35, 3.769], [0.724, 5.48, 1.422], [3.915, 2.131, 10.423], [4.368, 4.593, 8.127], [4.425, 5.241, 0.508], [11.465, 4.586, 11.627], [0.153, 5.93, 8.553], [5.099, 10.088, 7.381], [12.98, 9.972, 0.745], [8.499, 4.464, 4.1], [8.7, 12.837, 1.373], [1.205, 5.234, 10.191], [7.224, 2.655, 9.324], [5.345, 1.507, 6.261], [11.489, 10.803, 8.701], [2.514, 8.524, 0.375], [13.485, 11.105, 9.071], [5.717, 8.443, 3.349], [12.88, 2.379, 9.116], [13.346, 6.415, 4.911], [6.016, 12.864, 9.508], [10.672, 7.79, 7.157], [3.292, 12.422, 12.017], [6.582, 0.862, 12.514], [5.82, 10.537, 0.58], [13.108, 8.796, 2.433], [11.027, 4.276, 6.754]], "Se": [[8.811, 2.226, 7.842], [6.112, 8.415, 1.148], [9.667, 6.297, 3.83], [3.438, 10.539, 10.809], [0.724, 9.078, 12.81], [11.462, 3.969, 0.152], [4.63, 4.511, 3.963], [6.754, 5.124, 5.285], [6.365, 4.212, 0.229], [7.06, 10.617, 12.34], [3.866, 7.804, 9.272], [6.102, 7.897, 10.044], [7.947, 5.887, 7.363], [6.484, 1.26, 2.762], [9.396, 2.833, 0.431], [8.813, 13.454, 7.777], [12.354, 0.285, 1.384], [0.974, 9.628, 7.808]]}}, "structure_relaxed_by_dft": {"cubic_cell_side_angstrom": 13.597, "positions_angstrom": {"Ge": [[6.732, 4.733, 9.032], [3.879, 11.487, 8.842], [13.189, 4.277, 7.679], [11.977, 1.352, 3.721], [8.508, 12.454, 12.974], [10.506, 0.498, 0.699], [4.847, 13.493, 11.236], [4.642, 2.126, 3.979], [5.767, 1.693, 0.671], [10.113, 13.219, 6.017], [3.991, 13.079, 5.995], [0.159, 4.586, 4.372], [13.408, 3.624, 11.006], [2.966, 2.606, 12.197], [11.393, 10.08, 6.853], [11.194, 6.438, 5.761], [1.548, 7.763, 1.528]], "S": [[1.072, 3.604, 6.137], [1.658, 4.697, 2.697], [2.878, 7.676, 3.337], [2.91, 12.916, 4.036], [3.568, 1.438, 0.402], [13.558, 10.269, 6.337], [11.91, 3.595, 3.563], [2.61, 12.943, 7.752], [4.007, 6.274, 7.73], [10.363, 13.354, 12.153], [13.208, 0.171, 5.181], [5.514, 11.415, 6.172], [3.519, 4.773, 12.264], [9.839, 0.923, 4.207], [3.796, 9.525, 3.129], [10.07, 11.074, 5.352], [0.771, 2.201, 12.41], [12.062, 0.323, 6.871], [6.7, 5.944, 10.966], [2.544, 1.31, 3.681], [0.501, 5.767, 1.357], [4.125, 1.835, 10.444], [4.551, 4.407, 8.397], [4.476, 4.799, 0.485], [11.391, 4.317, 11.709], [0.022, 6.106, 8.935], [4.543, 9.987, 7.331], [13.498, 10.051, 13.329], [8.555, 4.489, 4.44], [8.917, 12.697, 1.523], [1.171, 5.346, 10.472], [7.644, 2.76, 9.726], [5.133, 1.372, 6.043], [11.168, 10.907, 8.972], [2.526, 8.124, 13.139], [13.15, 11.298, 9.425], [5.762, 9.11, 2.737], [13.155, 2.551, 9.072], [13.24, 6.708, 4.898], [5.787, 12.445, 9.562], [10.806, 7.986, 7.35], [3.146, 12.39, 12.171], [6.741, 0.45, 12.504], [5.892, 10.274, 12.975], [13.539, 9.361, 1.7], [11.102, 4.547, 6.966]], "Se": [[9.083, 2.249, 8.156], [5.876, 8.467, 0.625], [9.609, 6.364, 3.961], [2.924, 10.618, 10.82], [0.484, 8.224, 12.235], [11.422, 4.056, 0.322], [4.75, 4.366, 3.74], [6.729, 5.018, 5.549], [6.472, 3.895, 0.134], [7.895, 10.406, 12.042], [3.781, 7.499, 9.573], [6.043, 7.865, 10.092], [7.943, 5.982, 7.536], [6.24, 0.773, 2.749], [9.597, 2.686, 0.859], [8.343, 0.023, 7.493], [12.631, 0.308, 1.654], [0.57, 9.651, 8.379]]}}, "run_times": ["a learned potential's quench at 0.5 K/ps in LAMMPS, 4 melts to a run, 4 runs (399 to 401 atoms): 7,916 to 8,011 s each on 4 vCPUs (AMD EPYC).", "a learned potential's quench of 6 small cells in LAMMPS (81 atoms): 203 s on 4 vCPUs (AMD EPYC).", "r²SCAN-D3 relaxation, 6 runs (81 atoms): 170 to 583 s each on 16 vCPUs (AMD EPYC, Intel Xeon).", "r²SCAN-D3 single point, 6 runs (81 atoms): 9 to 18 s each on 16 vCPUs (AMD EPYC).", "HSE06 single point, 6 runs (81 atoms): 23 to 73 s each on 16 vCPUs (AMD EPYC, Intel Xeon)."]}